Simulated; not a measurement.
{"formula": "CeCu6O8Br", "space_group": "Fm-3m", "property": "a calculation that gave no result", "of": {"calculation": "magnetocrystalline anisotropy", "settings": {"functional": "r2SCAN", "self-consistent": false}}, "method": {"name": "magnetocrystalline anisotropy, for the crystal as relaxed in r²SCAN", "program": "dft"}, "notes": ["The remaining notes are on the crystal's structure and ground state.", "r²SCAN leaves the 4f electron of trivalent Ce at the Fermi level, which can make an insulator a metal. A partly filled 4f shell has several states in r²SCAN, and a calculation can end in one that is up to 0.1 eV per atom above the lowest.", "Without a U, r²SCAN can turn an insulating oxide or halide with moments into a metal.", "r²SCAN can give a metal moments that are too large, or that the real one lacks, and can choose the wrong order."], "structure": {"cell": {"a": 9.283}, "sites": [["Ce", "4a", 0, 0, 0], ["Cu", "24d", 0, 0.25, 0.25], ["O", "32f", 0.1448, 0.1448, 0.1448], ["Br", "4b", 0.5, 0.5, 0.5]], "relaxed_in": "r²SCAN", "starting_structure": "a guess, made by putting other elements into another crystal's structure, and relaxing or resizing it with learned potentials"}, "ground_state": {"method": "r²SCAN", "program": "dft", "energy_above_hull_meV_per_atom": 0, "magnetic_order": "ferrimagnetic"}, "notes_on_the_results": {"notes": ["The anisotropy is not settled, since the spins' response to spin–orbit coupling could not be solved."]}, "run_times": {"this_calculation": ["r²SCAN single point with force-theorem magnetic anisotropy, stopped by an error (16 atoms, 6×6×6 k-mesh, spin-polarised): 37 s on 16 vCPUs (Intel Xeon)."]}}